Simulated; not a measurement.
{"material": "P3₁21 GeO₂(10-10) on P-3m1 SrMg₂Sb₂(10-11)", "family": "junctions of semiconductors and insulators", "design": {"substrate": "SrMg2Sb2", "film": "GeO2 P3_121", "fit": 1}, "method": "One abrupt interface between two stoichiometric slabs in vacuum, at 0 K, with the film strained to the substrate. Indices are on the axes of each space group's standard setting. Each crystal was relaxed beforehand in r²SCAN+rVV10 in VASP. The learned potential PET-MAD ranked its faces and endings, and with D3 chose the arrangement, and but for magnetic metals and some other magnets set the film's thinning and inner displacements and each slab's far face, which DFT holds as they are. r²SCAN+rVV10 in our DFT code (PAW, 480 eV, dipole correction) relaxed up to 6 Å on each side of the interface, and the same atoms of each slab alone, for up to three pairs of endings. The values are those of the pair with the highest work of separation less the cost of its two cuts, which is the potential's less what the bare slabs gain in DFT. Band edges are those of the unstrained bulk crystals in HSE06, plus any spin–orbit shift from r²SCAN in VASP, lined up by the atoms' potentials in each slab's middle, and followed to the interface along any field there.", "check_against_measurements": {"summary": "The valence offsets were compared with published measurements on 103 pairs, whatever face was measured, and the conduction offsets on 40, many of them derived from measured gaps. They were 0.91 and 0.93 eV off (root mean square). Half of the valence offsets were within 0.38 eV, but 19 missed by over 1 eV, and the worst by 3.9 eV. Sorted afterwards, those with a face that is said to be made neutral by a partly filled plane, or with a warning of a field, did no better than predicting no change, and those with a gap of over 6 eV were about 1.2 eV off. The work and the dipole are unchecked. About a fifth of the library was added after this comparison: most of its magnets, ordered alloys and semimetals, every crystal of over 24 atoms, and those with Pr, Nd or a noble gas.", "properties": {"valence offset": {"bar": "missed, with a mean error in a change of 0.92 eV, against a bar of 0.35 and 1.76 for predicting no change", "least_change_taken_as_resolved": "0.95 eV"}, "conduction offset": {"bar": "missed, with a mean error in a change of 0.70 eV, against a bar of 0.35 and 1.42 for predicting no change", "least_change_taken_as_resolved": "0.95 eV"}}}, "warnings": ["Nothing tests how far the two crystals would react in time, or whether this interface could be grown. Other faces, endings or oxygen contents can give very different values."], "caution": "Some of these results are doubtful; see the notes after them.", "substrate": {"formula": "SrMg2Sb2", "space_group": "P-3m1", "lattice_lengths_A": [4.714, 4.714, 7.824], "face": "(10-11)", "cells_in_the_ending": 1, "outer_planes_before_relaxing": "Mg, SrSb at 0.9 Å, Sb at 1.3 Å, Mg at 2.1 Å", "on_the_relaxed_bare_face": "each element's outermost atom lies at a depth of 0.0 Å for Mg, 0.3 Å for Sb and 0.7 Å for Sr", "hse06_gap_eV": 1.29, "r2scan_rvv10_gap_without_spin_orbit_coupling_eV": 1.3, "spin_orbit_coupling_included": true, "bare_ionisation_energy_eV": 3.9, "bare_electron_affinity_eV": 2.6}, "film": {"formula": "GeO2", "space_group": "P3_121", "lattice_lengths_A": [4.927, 4.927, 5.651], "face": "(10-10)", "cells_in_the_ending": 1, "outer_planes_before_relaxing": "O, GeO at 0.5 Å, GeO at 1.2 Å, O at 1.6 Å", "on_the_relaxed_bare_face": "each element's outermost atom lies at a depth of 0.0 Å for O and 1.2 Å for Ge", "note": "The lattice lengths are the unstrained crystal's, and the bare levels the strained film's.", "hse06_gap_eV": 5.43, "r2scan_rvv10_gap_without_spin_orbit_coupling_eV": 4.14, "spin_orbit_coupling_included": true, "bare_ionisation_energy_eV": 10.41, "bare_electron_affinity_eV": 4.98}, "fit": "3 cells of GeO₂(10-10) on 2 of SrMg₂Sb₂(10-11), with [1-210] along [1-210], in 83.2 Å² and 205 atoms; the film is strained by +4.1% and −4.3% in the plane and +0.2% along its normal", "values": {"valence_offset_eV": -3.44, "conduction_offset_eV": 0.7, "work_of_separation_J_per_m2": 1.71, "shortest_distance_across_A": 1.89, "interface_dipole_eV": 3.08, "alignment": "straddling (type I), with the lower conduction edge in SrMg₂Sb₂ and the higher valence edge in SrMg₂Sb₂"}, "standard_errors": {}, "definitions": {"valence_offset_eV": "The film's valence edge less the substrate's.", "conduction_offset_eV": "The film's conduction edge less the substrate's.", "work_of_separation_J_per_m2": "The energy to part the interface into two relaxed slabs, with the film still strained.", "shortest_distance_across_A": "The shortest distance between an atom of the substrate and one of the film.", "interface_dipole_eV": "How far joining raises the film's levels against the substrate's, from where a common vacuum level puts them."}, "search": ["the learned potential PET-MAD, with D3's dispersion, relaxed 32 placings of 2 pairs of endings, and has a work of separation of 2.15 J/m² for this one", "SrMg₂Sb₂ ends, before relaxing and in one cell of its face, in Mg, SrSb at 0.9 Å, Sb at 1.3 Å, Mg at 2.1 Å", "GeO₂ ends, before relaxing and in one cell of its face, in O, GeO at 0.5 Å, GeO at 1.2 Å, O at 1.6 Å", "GeO₂ is chiral, and the search may have laid it in either hand"], "other_endings": ["in the same DFT with GeO₂ ending in O, Ge at 0.4 Å, O at 0.7 Å, O at 1.7 Å, which ranks 1.20 J/m² behind: valence offset −4.95 eV, conduction offset −0.81 eV, dipole +0.76 eV and work of separation 1.08 J/m², with a bare ionisation energy of 9.60 eV for GeO₂ and O–Mg nearest across (its joined cell's furthest atom, of Sr, moved 2.81 Å; less sure, for states deep in a bare slab's gap, a rearranged joined cell, a rearranged bare slab and the start of a reaction or of mixing)"], "bonding": "shortest distance across 1.89 Å (O–Mg, the film's atom first); contacts within 1.17 times their covalent radii and 0.7 Å of both atoms' shortest: O–Mg 7.2 per nm² at 1.89–2.07 Å, O–Sr 6.0 per nm² at 2.43–2.73 Å, Ge–Sr 1.2 per nm² at 2.95 Å", "structure": {"cell_A": [[4.714, 0.0, 0.0], [0.0, 17.65, 0.0], [0.0, 0.0, 57.6]], "symbols": "Mg Sb Sr Sb Mg Mg Sb Sr Sb Mg Mg Sb Sr Sb Mg Mg Sb Sr Sb Mg Mg Sb Sr Sb Mg Mg Sb Sr Sb Mg Mg Sb Sr Sb Mg Mg Sb Sr Sb Mg Mg Sb Sr Sb Mg Mg Sb Sr Sb Mg Mg Sb Sr Sb Mg Mg Sb Sr Sb Mg Mg Sb Sr Sb Mg Mg Sb Sr Sb Mg O Ge O O O Ge Ge O O O Ge O O O Ge Ge O O O Ge O O O Ge Ge O O O Ge O O O Ge Ge O O O Ge O O O Ge Ge O O O Ge O O O Ge Ge O O O Ge O O O Ge Ge O O O Ge O O O Ge Ge O O O Ge O O O Ge Ge O O O Ge O O O Ge Ge O O O Ge O O O Ge Ge O O O Ge O O O Ge Ge O O O Ge O O O Ge Ge O O O Ge O O O Ge Ge O O O Ge O O O Ge Ge O O", "substrate_atoms": 70, "positions_from_the_learned_potential_A": [[4.71, 2.51, 6.8], [2.36, 3.94, 7.16], [4.71, 6.35, 7.51], [2.36, 8.71, 7.67], [2.36, 1.26, 8.56], [2.36, 4.35, 10.01], [4.71, 5.8, 10.8], [2.36, 8.23, 11.07], [2.36, 1.8, 11.35], [0.0, 3.22, 12.15], [4.71, 6.26, 13.63], [2.36, 7.68, 14.42], [2.36, 1.27, 14.7], [4.71, 3.69, 14.97], [2.36, 5.11, 15.77], [2.36, 8.15, 17.25], [2.36, 0.75, 18.04], [4.71, 3.16, 18.32], [2.36, 5.58, 18.59], [0.0, 7.0, 19.38], [2.36, 1.21, 20.87], [0.0, 2.63, 21.66], [2.36, 5.05, 21.94], [4.71, 7.46, 22.21], [0.0, 0.06, 23.0], [4.71, 3.1, 24.49], [2.36, 4.52, 25.28], [4.71, 6.83, 25.51], [4.5, 0.57, 25.7], [2.74, 2.24, 27.06], [0.28, 4.08, 28.83], [2.66, 5.74, 28.14], [3.17, 16.48, 30.18], [0.58, 1.25, 28.41], [2.43, 4.69, 30.97], [2.36, 11.34, 6.8], [4.71, 12.77, 7.16], [2.36, 15.18, 7.51], [4.71, 17.54, 7.67], [0.0, 10.08, 8.56], [0.0, 13.17, 10.01], [2.36, 14.63, 10.8], [4.71, 17.05, 11.07], [4.71, 10.62, 11.35], [2.36, 12.05, 12.15], [2.36, 15.08, 13.63], [0.0, 16.51, 14.42], [4.71, 10.1, 14.7], [2.36, 12.51, 14.97], [0.0, 13.94, 15.77], [4.71, 16.97, 17.25], [0.0, 9.57, 18.04], [2.36, 11.99, 18.32], [4.71, 14.4, 18.59], [2.36, 15.82, 19.38], [4.71, 10.03, 20.87], [2.36, 11.46, 21.66], [4.71, 13.87, 21.94], [2.36, 16.29, 22.21], [2.36, 8.89, 23.0], [2.36, 11.92, 24.49], [0.0, 13.35, 25.28], [2.21, 15.96, 25.58], [2.31, 9.27, 25.77], [0.1, 10.81, 26.56], [2.92, 13.14, 27.89], [0.55, 14.58, 28.2], [0.35, 8.24, 29.34], [2.69, 10.46, 28.42], [0.43, 11.99, 30.04], [0.23, 7.23, 50.58], [0.78, 5.77, 49.87], [0.66, 4.26, 50.8], [2.43, 6.11, 49.45], [3.2, 3.0, 49.27], [0.21, 2.95, 49.65], [2.55, 7.54, 48.41], [0.97, 2.34, 48.15], [0.19, 4.99, 48.37], [3.23, 6.92, 46.94], [4.17, 5.43, 46.83], [3.22, 4.01, 46.48], [0.55, 5.94, 45.54], [1.03, 2.91, 45.15], [2.68, 3.44, 44.91], [0.32, 7.33, 44.49], [3.39, 1.97, 44.26], [2.9, 4.83, 43.87], [0.9, 6.79, 42.94], [1.88, 5.39, 42.56], [0.89, 3.98, 42.19], [2.9, 5.94, 41.26], [3.39, 2.91, 40.87], [0.32, 3.44, 40.64], [2.68, 7.33, 40.22], [1.03, 1.97, 39.98], [0.54, 4.83, 39.59], [3.25, 6.79, 38.66], [4.23, 5.39, 38.29], [3.25, 3.98, 37.91], [0.55, 5.94, 36.98], [1.03, 2.91, 36.59], [2.68, 3.44, 36.36], [0.3, 7.34, 35.98], [3.41, 1.99, 35.68], [2.8, 4.78, 35.21], [0.86, 6.84, 34.39], [1.7, 5.38, 34.01], [0.58, 4.06, 33.62], [2.63, 5.84, 32.55], [3.01, 3.11, 32.0], [0.05, 3.3, 32.16], [2.7, 7.44, 31.54], [0.63, 1.71, 31.82], [0.47, 4.36, 30.78], [0.23, 1.35, 50.58], [0.78, 17.54, 49.87], [0.66, 16.02, 50.8], [2.43, 0.23, 49.45], [3.2, 14.77, 49.27], [0.21, 14.72, 49.65], [2.55, 1.65, 48.41], [0.97, 14.11, 48.15], [0.19, 16.75, 48.37], [3.23, 1.03, 46.94], [4.17, 17.2, 46.83], [3.22, 15.78, 46.48], [0.55, 0.05, 45.54], [1.03, 14.68, 45.15], [2.68, 15.21, 44.91], [0.32, 1.44, 44.49], [3.39, 13.74, 44.26], [2.9, 16.6, 43.87], [0.9, 0.91, 42.94], [1.88, 17.15, 42.56], [0.89, 15.75, 42.19], [2.9, 0.05, 41.26], [3.39, 14.68, 40.87], [0.32, 15.21, 40.64], [2.68, 1.44, 40.22], [1.03, 13.74, 39.98], [0.54, 16.6, 39.59], [3.25, 0.91, 38.66], [4.23, 17.15, 38.29], [3.25, 15.75, 37.91], [0.55, 0.05, 36.98], [1.03, 14.68, 36.59], [2.68, 15.21, 36.36], [0.33, 1.43, 35.94], [3.39, 13.73, 35.72], [2.86, 16.53, 35.2], [0.88, 0.82, 34.4], [1.83, 17.09, 33.91], [0.88, 15.65, 33.45], [2.72, 17.64, 32.49], [3.47, 14.52, 31.9], [0.52, 14.82, 31.97], [2.35, 1.41, 31.31], [1.13, 13.19, 31.53], [0.84, 15.8, 30.54], [0.23, 13.11, 50.58], [0.78, 11.66, 49.87], [0.66, 10.14, 50.8], [2.43, 12.0, 49.45], [3.2, 8.88, 49.27], [0.21, 8.83, 49.65], [2.55, 13.42, 48.41], [0.97, 8.23, 48.15], [0.19, 10.87, 48.37], [3.23, 12.8, 46.94], [4.17, 11.31, 46.83], [3.22, 9.89, 46.48], [0.55, 11.82, 45.54], [1.03, 8.79, 45.15], [2.68, 9.32, 44.91], [0.32, 13.21, 44.49], [3.39, 7.86, 44.26], [2.9, 10.72, 43.87], [0.9, 12.68, 42.94], [1.88, 11.27, 42.56], [0.89, 9.87, 42.19], [2.9, 11.82, 41.26], [3.39, 8.79, 40.87], [0.32, 9.32, 40.64], [2.68, 13.21, 40.22], [1.03, 7.86, 39.98], [0.54, 10.72, 39.59], [3.25, 12.68, 38.66], [4.23, 11.27, 38.29], [3.25, 9.87, 37.91], [0.55, 11.82, 36.98], [1.03, 8.79, 36.59], [2.68, 9.32, 36.36], [0.33, 13.21, 35.96], [3.37, 7.83, 35.74], [2.92, 10.73, 35.35], [0.97, 12.75, 34.4], [1.94, 11.34, 34.06], [0.84, 10.01, 33.72], [3.08, 11.74, 32.8], [3.28, 8.74, 32.63], [0.18, 9.34, 32.29], [2.95, 12.81, 31.38], [0.93, 7.82, 31.66], [0.29, 10.23, 30.79]], "relaxed_positions_A": [[4.71, 2.51, 6.8], [2.36, 3.94, 7.16], [4.71, 6.35, 7.51], [2.36, 8.71, 7.67], [2.36, 1.26, 8.56], [2.36, 4.35, 10.01], [4.71, 5.8, 10.8], [2.36, 8.23, 11.07], [2.36, 1.8, 11.35], [0.0, 3.22, 12.15], [4.71, 6.26, 13.63], [2.36, 7.68, 14.42], [2.36, 1.27, 14.7], [4.71, 3.69, 14.97], [2.36, 5.11, 15.77], [2.36, 8.15, 17.25], [2.36, 0.75, 18.04], [4.71, 3.16, 18.32], [2.36, 5.58, 18.59], [0.0, 7.0, 19.38], [2.36, 1.21, 20.87], [0.0, 2.63, 21.66], [2.36, 5.05, 21.94], [4.71, 7.46, 22.21], [0.0, 0.06, 23.0], [4.71, 3.1, 24.49], [2.36, 4.52, 25.28], [4.7, 6.75, 25.67], [4.46, 0.6, 25.78], [2.88, 2.57, 27.27], [0.47, 4.24, 29.04], [2.85, 5.8, 28.48], [3.24, 16.65, 30.24], [0.66, 1.32, 28.42], [2.62, 4.9, 31.18], [2.36, 11.34, 6.8], [4.71, 12.77, 7.16], [2.36, 15.18, 7.51], [4.71, 17.54, 7.67], [0.0, 10.08, 8.56], [0.0, 13.17, 10.01], [2.36, 14.63, 10.8], [4.71, 17.05, 11.07], [4.71, 10.62, 11.35], [2.36, 12.05, 12.15], [2.36, 15.08, 13.63], [0.0, 16.51, 14.42], [4.71, 10.1, 14.7], [2.36, 12.51, 14.97], [0.0, 13.94, 15.77], [4.71, 16.97, 17.25], [0.0, 9.57, 18.04], [2.36, 11.99, 18.32], [4.71, 14.4, 18.59], [2.36, 15.82, 19.38], [4.71, 10.03, 20.87], [2.36, 11.46, 21.66], [4.71, 13.87, 21.94], [2.36, 16.29, 22.21], [2.36, 8.89, 23.0], [2.36, 11.92, 24.49], [0.0, 13.35, 25.28], [2.22, 16.0, 25.59], [2.28, 9.27, 25.8], [0.05, 10.76, 26.62], [2.84, 13.07, 28.27], [0.47, 14.56, 28.06], [0.39, 8.15, 29.67], [2.73, 10.35, 28.6], [0.45, 12.07, 30.28], [0.32, 7.39, 50.78], [0.87, 5.93, 50.07], [0.75, 4.42, 51.01], [2.53, 6.27, 49.65], [3.29, 3.16, 49.47], [0.3, 3.11, 49.85], [2.64, 7.7, 48.61], [1.06, 2.5, 48.36], [0.29, 5.15, 48.57], [3.32, 7.08, 47.15], [4.26, 5.59, 47.03], [3.32, 4.17, 46.68], [0.64, 6.1, 45.74], [1.12, 3.07, 45.35], [2.77, 3.6, 45.12], [0.41, 7.49, 44.7], [3.48, 2.13, 44.46], [2.99, 4.99, 44.07], [0.99, 6.95, 43.14], [1.97, 5.55, 42.77], [0.99, 4.14, 42.39], [3.0, 6.1, 41.46], [3.48, 3.07, 41.07], [0.41, 3.6, 40.84], [2.77, 7.49, 40.42], [1.12, 2.13, 40.18], [0.64, 4.99, 39.79], [3.35, 6.95, 38.86], [4.32, 5.55, 38.49], [3.34, 4.14, 38.11], [0.64, 6.1, 37.18], [1.12, 3.07, 36.8], [2.77, 3.6, 36.56], [0.4, 7.5, 36.17], [3.5, 2.14, 35.9], [2.91, 4.95, 35.45], [0.94, 6.97, 34.61], [1.82, 5.52, 34.21], [0.72, 4.19, 33.85], [2.75, 6.02, 32.79], [3.16, 3.26, 32.23], [0.21, 3.42, 32.37], [2.81, 7.73, 31.91], [0.8, 1.84, 32.03], [0.67, 4.46, 31.0], [0.32, 1.51, 50.78], [0.87, 17.7, 50.07], [0.75, 16.18, 51.01], [2.53, 0.39, 49.65], [3.29, 14.93, 49.47], [0.3, 14.88, 49.85], [2.64, 1.81, 48.61], [1.06, 14.27, 48.36], [0.29, 16.91, 48.57], [3.32, 1.19, 47.15], [4.26, 17.36, 47.03], [3.32, 15.94, 46.68], [0.64, 0.21, 45.74], [1.12, 14.84, 45.35], [2.77, 15.37, 45.12], [0.41, 1.6, 44.7], [3.48, 13.9, 44.46], [2.99, 16.76, 44.07], [0.99, 1.07, 43.14], [1.97, 17.31, 42.77], [0.99, 15.91, 42.39], [3.0, 0.21, 41.46], [3.48, 14.84, 41.07], [0.41, 15.37, 40.84], [2.77, 1.6, 40.42], [1.12, 13.9, 40.18], [0.64, 16.76, 39.79], [3.35, 1.07, 38.86], [4.32, 17.31, 38.49], [3.34, 15.91, 38.11], [0.64, 0.21, 37.18], [1.12, 14.84, 36.8], [2.77, 15.37, 36.56], [0.43, 1.59, 36.13], [3.48, 13.89, 35.94], [2.96, 16.69, 35.42], [0.99, 0.97, 34.6], [1.95, 17.24, 34.09], [0.98, 15.81, 33.66], [2.87, 17.78, 32.7], [3.54, 14.75, 32.11], [0.59, 15.06, 32.14], [2.51, 1.56, 31.53], [1.19, 13.4, 31.68], [0.9, 16.03, 30.74], [0.32, 13.27, 50.78], [0.87, 11.82, 50.07], [0.75, 10.3, 51.01], [2.53, 12.16, 49.65], [3.29, 9.04, 49.47], [0.3, 8.99, 49.85], [2.64, 13.58, 48.61], [1.06, 8.39, 48.36], [0.29, 11.03, 48.57], [3.32, 12.96, 47.15], [4.26, 11.47, 47.03], [3.32, 10.05, 46.68], [0.64, 11.98, 45.74], [1.12, 8.95, 45.35], [2.77, 9.48, 45.12], [0.41, 13.37, 44.7], [3.48, 8.02, 44.46], [2.99, 10.88, 44.07], [0.99, 12.84, 43.14], [1.97, 11.43, 42.77], [0.99, 10.03, 42.39], [3.0, 11.98, 41.46], [3.48, 8.95, 41.07], [0.41, 9.48, 40.84], [2.77, 13.37, 40.42], [1.12, 8.02, 40.18], [0.64, 10.88, 39.79], [3.35, 12.84, 38.86], [4.32, 11.43, 38.49], [3.34, 10.03, 38.11], [0.64, 11.98, 37.18], [1.12, 8.95, 36.8], [2.77, 9.48, 36.56], [0.42, 13.37, 36.16], [3.45, 7.98, 35.98], [3.04, 10.91, 35.58], [1.09, 12.94, 34.61], [2.07, 11.53, 34.27], [0.93, 10.23, 33.99], [3.17, 11.95, 32.99], [3.37, 8.95, 33.11], [0.23, 9.53, 32.59], [3.01, 13.06, 31.59], [1.01, 8.01, 32.02], [0.3, 10.36, 31.06]], "largest_force_eV_per_A": 0.067}, "notes_on_the_results": {"known_limit": "No atom of GeO₂ moved so far in the joined cell, so that slab may have rearranged differently there, or not at all.", "warnings": ["The joined cell has next to no gap in r²SCAN, so the offsets depend on how the states there are filled.", "The joined cell has rearranged, moving an atom of Mg in SrMg₂Sb₂ by 2.5 Å, and another search could end elsewhere.", "The crystals have begun to react or mix, and the values include that. These atoms have lost at least half of their shortest bonds to their own crystal, and are bonded to the other: 1 Mg of SrMg₂Sb₂ (from Sb to O).", "Alone, the slab of GeO₂ has rearranged, moving an atom of O by 2.7 Å, much as in the joined cell. Its bare levels are that slab's, and the work is measured against it."]}, "run_times": ["structure search with the learned potential PET-MAD and D3 (205 atoms): 778 s on 16 vCPUs (AMD EPYC).", "r²SCAN+rVV10 potentials and edges of a bulk crystal in our DFT code, 2 runs (5 to 9 atoms): 4 to 6 s each on 16 vCPUs (AMD EPYC).", "HSE06 band edges of a bulk crystal in our DFT code, 2 runs (5 to 9 atoms): 9 to 12 s each on 16 vCPUs (AMD EPYC).", "r²SCAN+rVV10 relaxation of a slab in our DFT code, 5 runs (70 to 205 atoms): 56 to 3,081 s each on 16 vCPUs (AMD EPYC, Intel Xeon).", "r²SCAN+rVV10 single point of a slab in our DFT code, 4 runs (70 to 205 atoms): 95 to 551 s each on 16 vCPUs (AMD EPYC, Intel Xeon).", "r²SCAN+rVV10 single point of a slab in our DFT code (205 atoms): 316 s on 60 vCPUs (Intel Xeon)."]}